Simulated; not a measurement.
{"series": "Ga in place of Ta at the dislocations of Ta", "what_changes": "the dislocation", "about": "These values are gathered from the members' own records, and the series may have further members that aren't given here. A pair of members is compared in the methods that have both. The methods disagree on it if two put it in opposite orders, each by more than any stated margin, and it's otherwise too close to tell if one is within that margin. Signs are counted likewise. A percentage is null where the mean size is within the margin. Agreement between methods doesn't show that they're right.", "quantities": [{"quantity": "the binding energy at the best place found, in eV (positive for attraction)", "methods_and_checks": ["Plane-wave PAW DFT, on periodic arrays of dislocations 1 to 4 nm apart. PBEsol relaxed the structures, or RPBE those of Fe, Co and Ni, and the other methods are single points. This kind of calculation narrowly missed its check against measurements. r²SCAN gave 9 of 13 bindings within a factor of 1.5 (median error 18%), while H in Al, N in Fe, O in Ta and Ag in Al were 36 to 70% too weak. Differences between like cases had 13 of 16 signs right, but a median error of 53%, where 50% was allowed. That covers only the hosts Al, Fe, Ni, Cu, Ag, Ta and W."], "members": [{"member": "1/2⟨111⟩ 71° mixed dislocation", "PBEsol": 0.7, "r²SCAN": 0.75, "RPBE": 0.68}, {"member": "1/2⟨111⟩ edge dislocation", "PBEsol": 0.63, "r²SCAN": 0.63, "RPBE": 0.58}, {"member": "1/2⟨111⟩ screw dislocation", "PBEsol": 0.32, "r²SCAN": 0.35, "RPBE": 0.33}, {"member": "⟨100⟩ edge dislocation", "PBEsol": 1.5, "r²SCAN": 1.58, "RPBE": 1.41}], "agreement": {"margin": 0.03, "all methods": {"on_each_member's_sign": {"agree": 4, "disagree": 0}, "on_each_pair's_order": {"agree": 6, "disagree": 0}}, "r²SCAN against PBEsol": {"on_each_member's_sign": {"agree": 4, "disagree": 0}, "on_each_pair's_order": {"agree": 6, "disagree": 0}, "mean_difference": 0.04, "mean_absolute_difference_as_percent_of_the_mean_size": 5.1, "mean_absolute_difference_in_changes_between_members_as_percent_of_their_mean_size": 7.2}, "RPBE against PBEsol": {"on_each_member's_sign": {"agree": 4, "disagree": 0}, "on_each_pair's_order": {"agree": 6, "disagree": 0}, "mean_difference": -0.0375, "mean_absolute_difference_as_percent_of_the_mean_size": 5.4, "mean_absolute_difference_in_changes_between_members_as_percent_of_their_mean_size": 9.1}}}]}